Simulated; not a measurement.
{"series": "Diffusion of the O interstitial, at charge 0, along grain boundaries of HfO2 (monoclinic)", "what_changes": "the boundary", "about": "These values are gathered from the members' own records, and the series may have further members that aren't given here. A pair of members is compared in the methods that have both. The methods disagree on it if two put it in opposite orders, each by more than any stated margin, and it's otherwise too close to tell if one is within that margin. Signs are counted likewise. A percentage is null where the mean size is within the margin. Agreement between methods doesn't show that they're right.", "quantities": [{"quantity": "migration barrier in the easiest direction, in eV", "methods_and_checks": ["r²SCAN forms and saddles in the DFT code, from a learned potential's search, with the other methods as single points on those structures, scaled to their own lattices. They're at 0 K, with one defect in a small periodic cell. Each migration barrier counts from the lowest state in its own cell, so a boundary that binds the mover can have a higher one than the crystal and still carry more. A migration barrier leaves out the cost of forming the defect. A charged cell has no correction for its images. No antisites were sought. DD-PBE0 is a dielectric-dependent hybrid, whose share of exact exchange, 0.22, is one over r²SCAN's electronic permittivity of the host. This sort missed its lab check, of migration barriers in oxides. The mean error of r²SCAN was 2.69 eV for 6 measured activation energies, none in HfO₂ (75% of their size, with all of ours too low). Differences between movers in one oxide were off by 2.33 eV, or 166% of their measured size. A measured one can include the cost of forming the defect, which a migration barrier doesn't."], "members": [{"member": "(100) twin boundary", "r²SCAN": 0.83, "HSE06": 1.18, "DD-PBE0": 1.14, "PBEsol": 0.69}, {"member": "(110) twin boundary", "r²SCAN": 1.62, "HSE06": 1.92, "DD-PBE0": 1.88, "PBEsol": 1.45}, {"member": "(101) twin boundary", "r²SCAN": 0.99, "HSE06": 1.34, "DD-PBE0": 1.31, "PBEsol": 0.8}, {"member": "(-101) twin boundary", "r²SCAN": 1.44, "HSE06": 1.8, "DD-PBE0": 1.75, "PBEsol": 1.33}, {"member": "(-111) twin boundary", "r²SCAN": 2.12, "HSE06": 2.39, "DD-PBE0": 2.35, "PBEsol": 1.97}], "agreement": {"margin": 0.05, "all methods": {"on_each_member's_sign": {"agree": 5, "disagree": 0}, "on_each_pair's_order": {"agree": 10, "disagree": 0}}, "HSE06 against r²SCAN": {"on_each_member's_sign": {"agree": 5, "disagree": 0}, "on_each_pair's_order": {"agree": 10, "disagree": 0}, "mean_difference": 0.326, "mean_absolute_difference_as_percent_of_the_mean_size": 23.3, "mean_absolute_difference_in_changes_between_members_as_percent_of_their_mean_size": 7.2}, "DD-PBE0 against r²SCAN": {"on_each_member's_sign": {"agree": 5, "disagree": 0}, "on_each_pair's_order": {"agree": 10, "disagree": 0}, "mean_difference": 0.286, "mean_absolute_difference_as_percent_of_the_mean_size": 20.4, "mean_absolute_difference_in_changes_between_members_as_percent_of_their_mean_size": 7.2}, "PBEsol against r²SCAN": {"on_each_member's_sign": {"agree": 5, "disagree": 0}, "on_each_pair's_order": {"agree": 10, "disagree": 0}, "mean_difference": -0.152, "mean_absolute_difference_as_percent_of_the_mean_size": 10.9, "mean_absolute_difference_in_changes_between_members_as_percent_of_their_mean_size": 5.9}}}, {"quantity": "segregation energy of the lowest state, in eV (negative where it's bound)", "methods_and_checks": ["r²SCAN forms and saddles in the DFT code, from a learned potential's search, with the other methods as single points on those structures, scaled to their own lattices. They're at 0 K, with one defect in a small periodic cell. Each migration barrier counts from the lowest state in its own cell, so a boundary that binds the mover can have a higher one than the crystal and still carry more. A migration barrier leaves out the cost of forming the defect. A charged cell has no correction for its images. No antisites were sought. DD-PBE0 is a dielectric-dependent hybrid, whose share of exact exchange, 0.22, is one over r²SCAN's electronic permittivity of the host. This sort missed its lab check, of migration barriers in oxides. The mean error of r²SCAN was 2.69 eV for 6 measured activation energies, none in HfO₂ (75% of their size, with all of ours too low). Differences between movers in one oxide were off by 2.33 eV, or 166% of their measured size. A measured one can include the cost of forming the defect, which a migration barrier doesn't."], "members": [{"member": "(100) twin boundary", "r²SCAN": -0.03, "HSE06": -0.03, "DD-PBE0": -0.03, "PBEsol": -0.02}, {"member": "(110) twin boundary", "r²SCAN": -0.69, "HSE06": -0.68, "DD-PBE0": -0.68, "PBEsol": -0.65}, {"member": "(101) twin boundary", "r²SCAN": -0.64, "HSE06": -0.65, "DD-PBE0": -0.65, "PBEsol": -0.57}, {"member": "(-101) twin boundary", "r²SCAN": -0.67, "HSE06": -0.67, "DD-PBE0": -0.67, "PBEsol": -0.65}, {"member": "(-111) twin boundary", "r²SCAN": -1.4, "HSE06": -1.42, "DD-PBE0": -1.41, "PBEsol": -1.3}], "agreement": {"margin": 0.05, "all methods": {"on_each_member's_sign": {"agree": 4, "disagree": 0, "too_close_to_tell": 1}, "on_each_pair's_order": {"agree": 7, "disagree": 0, "too_close_to_tell": 3}}, "HSE06 against r²SCAN": {"on_each_member's_sign": {"agree": 4, "disagree": 0, "too_close_to_tell": 1}, "on_each_pair's_order": {"agree": 7, "disagree": 0, "too_close_to_tell": 3}, "mean_difference": -0.004, "mean_absolute_difference_as_percent_of_the_mean_size": 1.2, "mean_absolute_difference_in_changes_between_members_as_percent_of_their_mean_size": 2.5}, "DD-PBE0 against r²SCAN": {"on_each_member's_sign": {"agree": 4, "disagree": 0, "too_close_to_tell": 1}, "on_each_pair's_order": {"agree": 7, "disagree": 0, "too_close_to_tell": 3}, "mean_difference": -0.002, "mean_absolute_difference_as_percent_of_the_mean_size": 0.9, "mean_absolute_difference_in_changes_between_members_as_percent_of_their_mean_size": 1.8}, "PBEsol against r²SCAN": {"on_each_member's_sign": {"agree": 4, "disagree": 0, "too_close_to_tell": 1}, "on_each_pair's_order": {"agree": 7, "disagree": 0, "too_close_to_tell": 3}, "mean_difference": 0.048, "mean_absolute_difference_as_percent_of_the_mean_size": 7.0, "mean_absolute_difference_in_changes_between_members_as_percent_of_their_mean_size": 8.2}}}, {"quantity": "migration barrier in the easiest direction less the perfect crystal's, in eV", "methods_and_checks": ["r²SCAN forms and saddles in the DFT code, from a learned potential's search, with the other methods as single points on those structures, scaled to their own lattices. They're at 0 K, with one defect in a small periodic cell. Each migration barrier counts from the lowest state in its own cell, so a boundary that binds the mover can have a higher one than the crystal and still carry more. A migration barrier leaves out the cost of forming the defect. A charged cell has no correction for its images. No antisites were sought. DD-PBE0 is a dielectric-dependent hybrid, whose share of exact exchange, 0.22, is one over r²SCAN's electronic permittivity of the host. This sort missed its lab check, of migration barriers in oxides. The mean error of r²SCAN was 2.69 eV for 6 measured activation energies, none in HfO₂ (75% of their size, with all of ours too low). Differences between movers in one oxide were off by 2.33 eV, or 166% of their measured size. A measured one can include the cost of forming the defect, which a migration barrier doesn't."], "members": [{"member": "(100) twin boundary", "r²SCAN": -0.07, "HSE06": -0.07, "DD-PBE0": -0.07, "PBEsol": -0.07}, {"member": "(110) twin boundary", "r²SCAN": 0.72, "HSE06": 0.67, "DD-PBE0": 0.67, "PBEsol": 0.7}, {"member": "(101) twin boundary", "r²SCAN": 0.09, "HSE06": 0.1, "DD-PBE0": 0.11, "PBEsol": 0.04}, {"member": "(-101) twin boundary", "r²SCAN": 0.54, "HSE06": 0.55, "DD-PBE0": 0.55, "PBEsol": 0.57}, {"member": "(-111) twin boundary", "r²SCAN": 1.23, "HSE06": 1.15, "DD-PBE0": 1.15, "PBEsol": 1.22}], "agreement": {"margin": 0.05, "all methods": {"on_each_member's_sign": {"agree": 4, "disagree": 0, "too_close_to_tell": 1}, "on_each_pair's_order": {"agree": 10, "disagree": 0}}, "HSE06 against r²SCAN": {"on_each_member's_sign": {"agree": 5, "disagree": 0}, "on_each_pair's_order": {"agree": 10, "disagree": 0}, "mean_difference": -0.022, "mean_absolute_difference_as_percent_of_the_mean_size": 5.7, "mean_absolute_difference_in_changes_between_members_as_percent_of_their_mean_size": 7.4}, "DD-PBE0 against r²SCAN": {"on_each_member's_sign": {"agree": 5, "disagree": 0}, "on_each_pair's_order": {"agree": 10, "disagree": 0}, "mean_difference": -0.02, "mean_absolute_difference_as_percent_of_the_mean_size": 6.0, "mean_absolute_difference_in_changes_between_members_as_percent_of_their_mean_size": 8.0}, "PBEsol against r²SCAN": {"on_each_member's_sign": {"agree": 4, "disagree": 0, "too_close_to_tell": 1}, "on_each_pair's_order": {"agree": 10, "disagree": 0}, "mean_difference": -0.01, "mean_absolute_difference_as_percent_of_the_mean_size": 4.2, "mean_absolute_difference_in_changes_between_members_as_percent_of_their_mean_size": 5.6}}}, {"quantity": "activation energy of that mover's dilute flux in the easiest direction less the perfect crystal's, in eV (with the segregation energy counted)", "methods_and_checks": ["r²SCAN forms and saddles in the DFT code, from a learned potential's search, with the other methods as single points on those structures, scaled to their own lattices. They're at 0 K, with one defect in a small periodic cell. Each migration barrier counts from the lowest state in its own cell, so a boundary that binds the mover can have a higher one than the crystal and still carry more. A migration barrier leaves out the cost of forming the defect. A charged cell has no correction for its images. No antisites were sought. DD-PBE0 is a dielectric-dependent hybrid, whose share of exact exchange, 0.22, is one over r²SCAN's electronic permittivity of the host. This sort missed its lab check, of migration barriers in oxides. The mean error of r²SCAN was 2.69 eV for 6 measured activation energies, none in HfO₂ (75% of their size, with all of ours too low). Differences between movers in one oxide were off by 2.33 eV, or 166% of their measured size. A measured one can include the cost of forming the defect, which a migration barrier doesn't."], "members": [{"member": "(100) twin boundary", "r²SCAN": -0.1, "HSE06": -0.09, "DD-PBE0": -0.09, "PBEsol": -0.09}, {"member": "(110) twin boundary", "r²SCAN": 0.04, "HSE06": -0.01, "DD-PBE0": -0.01, "PBEsol": 0.05}, {"member": "(101) twin boundary", "r²SCAN": -0.55, "HSE06": -0.55, "DD-PBE0": -0.55, "PBEsol": -0.53}, {"member": "(-101) twin boundary", "r²SCAN": -0.13, "HSE06": -0.12, "DD-PBE0": -0.12, "PBEsol": -0.08}, {"member": "(-111) twin boundary", "r²SCAN": -0.17, "HSE06": -0.27, "DD-PBE0": -0.27, "PBEsol": -0.09}], "agreement": {"margin": 0.05, "all methods": {"on_each_member's_sign": {"agree": 4, "disagree": 0, "too_close_to_tell": 1}, "on_each_pair's_order": {"agree": 7, "disagree": 0, "too_close_to_tell": 3}}, "HSE06 against r²SCAN": {"on_each_member's_sign": {"agree": 4, "disagree": 0, "too_close_to_tell": 1}, "on_each_pair's_order": {"agree": 8, "disagree": 0, "too_close_to_tell": 2}, "mean_difference": -0.026, "mean_absolute_difference_as_percent_of_the_mean_size": 17.2, "mean_absolute_difference_in_changes_between_members_as_percent_of_their_mean_size": 22.4}, "DD-PBE0 against r²SCAN": {"on_each_member's_sign": {"agree": 4, "disagree": 0, "too_close_to_tell": 1}, "on_each_pair's_order": {"agree": 8, "disagree": 0, "too_close_to_tell": 2}, "mean_difference": -0.026, "mean_absolute_difference_as_percent_of_the_mean_size": 17.2, "mean_absolute_difference_in_changes_between_members_as_percent_of_their_mean_size": 22.4}, "PBEsol against r²SCAN": {"on_each_member's_sign": {"agree": 4, "disagree": 0, "too_close_to_tell": 1}, "on_each_pair's_order": {"agree": 7, "disagree": 0, "too_close_to_tell": 3}, "mean_difference": 0.034, "mean_absolute_difference_as_percent_of_the_mean_size": 17.2, "mean_absolute_difference_in_changes_between_members_as_percent_of_their_mean_size": 14.4}}}]}